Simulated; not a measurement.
{"material": "I4/mmm KAgO(211) on P-1 CaGe₂O₅(10-1)", "family": "junctions of semiconductors and insulators", "design": {"substrate": "CaGe2O5", "film": "KAgO", "fit": 1}, "method": "One abrupt interface between two stoichiometric slabs in vacuum, at 0 K, with the film strained to the substrate. Indices are on the axes of each space group's standard setting. Each crystal was relaxed beforehand in r²SCAN+rVV10 in VASP. The learned potential PET-MAD ranked its faces and endings, and with D3 chose the arrangement, and but for magnetic metals and some other magnets set the film's thinning and inner displacements and each slab's far face, which DFT holds as they are. r²SCAN+rVV10 in our DFT code (PAW, 480 eV, dipole correction) relaxed up to 6 Å on each side of the interface, and the same atoms of each slab alone, for up to three pairs of endings. The values are those of the pair with the highest work of separation less the cost of its two cuts, which is the potential's less what the bare slabs gain in DFT. Band edges are those of the unstrained bulk crystals in HSE06, plus any spin–orbit shift from r²SCAN in VASP, lined up by the atoms' potentials in each slab's middle, and followed to the interface along any field there.", "check_against_measurements": {"summary": "The valence offsets were compared with published measurements on 103 pairs, whatever face was measured, and the conduction offsets on 40, many of them derived from measured gaps. They were 0.91 and 0.93 eV off (root mean square). Half of the valence offsets were within 0.38 eV, but 19 missed by over 1 eV, and the worst by 3.9 eV. Sorted afterwards, those with a face that is said to be made neutral by a partly filled plane, or with a warning of a field, did no better than predicting no change, and those with a gap of over 6 eV were about 1.2 eV off. The work and the dipole are unchecked. About a fifth of the library was added after this comparison: most of its magnets, ordered alloys and semimetals, every crystal of over 24 atoms, and those with Pr, Nd or a noble gas.", "properties": {"valence offset": {"bar": "missed, with a mean error in a change of 0.92 eV, against a bar of 0.35 and 1.76 for predicting no change", "least_change_taken_as_resolved": "0.95 eV"}, "conduction offset": {"bar": "missed, with a mean error in a change of 0.70 eV, against a bar of 0.35 and 1.42 for predicting no change", "least_change_taken_as_resolved": "0.95 eV"}}}, "known_limit": "Our DFT code often warns that a k-mesh, which is shifted off Γ, lacks the crystal's symmetry. For 107 bulk crystals with that warning, the HSE06 gaps were within 0.1 eV of VASP's. Its effect on the slabs is untested.", "warnings": ["Nothing tests how far the two crystals would react in time, or whether this interface could be grown. Other faces, endings or oxygen contents can give very different values."], "caution": "Some of these results are doubtful; see the notes after them.", "substrate": {"formula": "CaGe2O5", "space_group": "P-1", "lattice_lengths_A": [5.413, 5.526, 6.858], "face": "(10-1)", "cells_in_the_ending": 1, "outer_planes_before_relaxing": "O₃, Ge at 0.7 Å, Ge at 1.0 Å, Ge at 1.3 Å", "on_the_relaxed_bare_face": "each element's outermost atom lies at a depth of 0.0 Å for O, 0.6 Å for Ge and 2.7 Å for Ca", "hse06_gap_eV": 4.67, "r2scan_rvv10_gap_without_spin_orbit_coupling_eV": 3.48, "spin_orbit_coupling_included": true, "bare_ionisation_energy_eV": 9.07, "bare_electron_affinity_eV": 4.4}, "film": {"formula": "KAgO", "space_group": "I4/mmm", "lattice_lengths_A": [9.773, 9.773, 5.406], "face": "(211)", "cells_in_the_ending": 1, "outer_planes_before_relaxing": "K, O at 0.8 Å, Ag at 1.3 Å, O at 1.8 Å (the cut goes through a plane of K₂Ag, and leaves it partly filled, with K)", "on_the_relaxed_bare_face": "each element's outermost atom lies at a depth of 0.0 Å for K, 0.9 Å for O and 1.3 Å for Ag", "note": "The lattice lengths are the unstrained crystal's, and the bare levels the strained film's.", "hse06_gap_eV": 2.96, "r2scan_rvv10_gap_without_spin_orbit_coupling_eV": 1.88, "spin_orbit_coupling_included": true, "bare_ionisation_energy_eV": 3.81, "bare_electron_affinity_eV": 0.85}, "fit": "1 cell of KAgO(211) on 2 of CaGe₂O₅(10-1), with [1-1-1] along [111], in 78.1 Å² and 200 atoms; the film is strained by +3.8% and −0.9% in the plane and −1.9% along its normal", "values": {"valence_offset_eV": 1.5, "conduction_offset_eV": -0.21, "work_of_separation_J_per_m2": 0.88, "shortest_distance_across_A": 1.72, "interface_dipole_eV": -3.76, "alignment": "straddling (type I), with the lower conduction edge in KAgO and the higher valence edge in KAgO"}, "standard_errors": {}, "definitions": {"valence_offset_eV": "The film's valence edge less the substrate's.", "conduction_offset_eV": "The film's conduction edge less the substrate's.", "work_of_separation_J_per_m2": "The energy to part the interface into two relaxed slabs, with the film still strained.", "shortest_distance_across_A": "The shortest distance between an atom of the substrate and one of the film.", "interface_dipole_eV": "How far joining raises the film's levels against the substrate's, from where a common vacuum level puts them."}, "search": ["the learned potential PET-MAD, with D3's dispersion, relaxed 32 placings of 2 pairs of endings, and has a work of separation of 0.77 J/m² for this one", "CaGe₂O₅ ends, before relaxing and in one cell of its face, in O₃, Ge at 0.7 Å, Ge at 1.0 Å, Ge at 1.3 Å", "KAgO ends, before relaxing and in one cell of its face, in K, O at 0.8 Å, Ag at 1.3 Å, O at 1.8 Å (the cut goes through a plane of K₂Ag, and leaves it partly filled, with K)"], "other_endings": ["in the same DFT with CaGe₂O₅ ending in O₂, Ca at 0.4 Å, Ge at 0.9 Å, Ca at 1.4 Å, which ranks 0.24 J/m² behind: valence offset +1.88 eV, conduction offset +0.17 eV, dipole −0.91 eV and work of separation 0.63 J/m², with a bare ionisation energy of 6.61 eV for CaGe₂O₅ and O–Ca nearest across (its joined cell's furthest atom, of O, moved 1.31 Å; less sure, for a rearranged joined cell and a rearranged bare slab)"], "bonding": "shortest distance across 1.72 Å (O–Ge, the film's atom first); contacts within 1.17 times their covalent radii and 0.7 Å of both atoms' shortest: O–Ge 2.6 per nm² at 1.72–1.80 Å, Ag–O 2.6 per nm² at 2.08–2.44 Å, K–O 7.7 per nm² at 2.52–2.95 Å, K–Ge 1.3 per nm² at 3.63 Å", "structure": {"cell_A": [[2.176, 7.068, 0.0], [-11.051, 0.0, 0.0], [0.0, 0.0, 53.76]], "symbols": "O O Ca Ge Ca O O O O O Ge Ge Ge O O O O O Ca Ge Ca O O O O O Ge Ge Ge O O O O O Ca Ge Ca O O O O O Ge Ge Ge O O O O O Ca Ge Ca O O O O O Ge Ge Ge O O O O O Ca Ge Ca O O O O O Ge Ge Ge O O O O O Ca Ge Ca O O O O O Ge Ge Ge O O O O O Ca Ge Ca O O O O O Ge Ge Ge O O O O O Ca Ge Ca O O O O O Ge Ge Ge O O O K O Ag O Ag K K Ag K O O Ag Ag O O K Ag K K Ag K O O Ag Ag O O K Ag K K Ag K O O Ag Ag O O K Ag K K Ag K O O Ag Ag O O K Ag K K Ag K O O Ag Ag O O K Ag K K Ag O Ag O K", "substrate_atoms": 128, "positions_from_the_learned_potential_A": [[-4.75, 1.97, 6.89], [-2.31, 0.74, 7.09], [-0.16, 3.92, 7.41], [-3.27, 1.95, 7.87], [-0.4, 0.46, 8.11], [-3.79, 3.63, 8.49], [-1.37, 2.58, 8.66], [0.39, 5.72, 9.03], [-3.69, 1.09, 9.47], [-2.43, 5.64, 9.13], [-1.04, 6.47, 9.75], [-3.82, 4.63, 10.03], [-1.17, 2.73, 10.38], [0.28, 3.61, 10.84], [-0.85, 1.1, 10.95], [-2.58, 3.53, 11.03], [-0.87, 6.53, 11.49], [1.73, 5.67, 11.52], [-4.12, 1.79, 11.86], [0.77, 6.97, 12.37], [-2.04, 5.08, 12.87], [-2.34, 1.23, 13.19], [-5.27, 0.26, 13.26], [-3.53, 3.4, 13.7], [0.18, 5.79, 13.83], [-0.85, 3.24, 13.84], [0.55, 4.15, 14.36], [-2.29, 2.27, 14.68], [-5.13, 0.4, 15.0], [-3.73, 1.3, 15.52], [-2.58, 5.82, 15.53], [-1.04, 1.14, 15.66], [0.69, 4.28, 16.1], [-2.24, 3.32, 16.17], [-0.37, 6.53, 16.49], [-3.17, 4.64, 16.99], [-0.45, 2.76, 17.5], [1.42, 5.97, 17.81], [-1.51, 5.01, 17.88], [-1.95, 1.08, 18.33], [-3.76, 3.47, 18.45], [-4.79, 0.92, 18.47], [-3.39, 1.82, 18.99], [1.47, 7.02, 19.31], [-1.38, 5.18, 19.62], [0.04, 6.05, 20.15], [-1.04, 3.52, 20.13], [-2.83, 5.9, 20.28], [-3.25, 1.92, 20.73], [-0.63, 1.03, 20.77], [1.18, 4.2, 21.02], [-1.57, 2.31, 21.59], [-4.42, 0.66, 22.33], [-2.59, 3.64, 22.32], [0.02, 2.86, 22.49], [-3.77, 5.92, 22.9], [-2.14, 1.1, 23.05], [-1.27, 5.89, 23.35], [0.3, 6.63, 23.91], [-2.44, 4.58, 23.78], [0.22, 2.81, 24.28], [-3.91, 4.12, 24.77], [-4.93, 1.45, 24.73], [-1.23, 3.71, 24.81], [-10.27, 1.97, 6.89], [-7.83, 0.74, 7.09], [-5.68, 3.92, 7.41], [-8.79, 1.95, 7.87], [-5.93, 0.46, 8.11], [-9.32, 3.63, 8.49], [-6.9, 2.58, 8.66], [-5.13, 5.72, 9.03], [-9.22, 1.09, 9.47], [-7.96, 5.64, 9.13], [-6.56, 6.47, 9.75], [-9.35, 4.63, 10.03], [-6.7, 2.73, 10.38], [-5.25, 3.61, 10.84], [-6.38, 1.1, 10.95], [-8.11, 3.53, 11.03], [-6.39, 6.53, 11.49], [-3.8, 5.67, 11.52], [-9.64, 1.79, 11.86], [-4.76, 6.97, 12.37], [-7.56, 5.08, 12.87], [-7.87, 1.23, 13.19], [-10.79, 0.26, 13.26], [-9.06, 3.4, 13.7], [-5.35, 5.79, 13.83], [-6.38, 3.24, 13.84], [-4.97, 4.15, 14.36], [-7.81, 2.27, 14.68], [-10.66, 0.4, 15.0], [-9.25, 1.3, 15.52], [-8.11, 5.82, 15.53], [-6.57, 1.14, 15.66], [-4.83, 4.28, 16.1], [-7.76, 3.32, 16.17], [-5.89, 6.53, 16.49], [-8.7, 4.64, 16.99], [-5.98, 2.76, 17.5], [-4.1, 5.97, 17.81], [-7.03, 5.01, 17.88], [-7.47, 1.08, 18.33], [-9.29, 3.47, 18.45], [-10.32, 0.92, 18.47], [-8.91, 1.82, 18.99], [-4.05, 7.02, 19.31], [-6.92, 5.18, 19.62], [-5.5, 6.05, 20.19], [-6.54, 3.51, 20.08], [-8.35, 5.9, 20.32], [-8.78, 1.95, 20.73], [-6.15, 1.02, 20.81], [-4.28, 4.15, 20.9], [-7.1, 2.38, 21.52], [-10.12, 0.55, 22.31], [-8.04, 3.73, 22.31], [-5.51, 2.94, 22.48], [1.71, 5.77, 23.23], [-7.74, 1.22, 23.01], [-6.77, 5.89, 23.46], [-5.24, 6.64, 23.31], [-8.07, 4.47, 23.88], [-5.31, 3.05, 24.26], [-9.38, 3.69, 24.85], [-10.68, 1.14, 24.54], [-6.78, 3.76, 24.97], [-4.38, 5.31, 46.87], [-6.26, 0.52, 45.93], [-6.13, 2.5, 45.52], [-6.04, 4.51, 45.08], [-4.82, 0.09, 44.55], [-8.46, 0.01, 44.64], [-1.08, 4.27, 43.61], [-4.61, 4.15, 43.64], [-8.22, 4.35, 43.55], [-1.2, 6.79, 43.15], [-8.09, 6.75, 42.74], [-3.27, 1.71, 42.68], [-10.27, 1.67, 42.29], [-3.21, 3.71, 42.2], [0.82, 3.66, 41.84], [-3.12, 6.24, 41.38], [-6.7, 6.36, 41.31], [0.68, 6.28, 41.38], [-5.24, 3.43, 40.36], [-8.87, 3.31, 40.32], [-1.46, 3.42, 40.22], [-5.32, 6.01, 39.85], [-1.31, 5.91, 39.44], [-7.48, 0.92, 39.34], [-3.48, 0.83, 38.97], [-7.49, 2.9, 38.86], [-3.48, 2.81, 38.45], [-7.34, 5.4, 38.09], [0.08, 5.51, 37.99], [-3.56, 5.38, 37.95], [-9.51, 2.58, 37.02], [-2.1, 2.45, 36.98], [-5.73, 2.56, 36.89], [1.46, 5.15, 36.52], [-5.58, 5.06, 36.11], [-0.7, 0.06, 36.01], [-5.58, 7.04, 35.63], [-0.71, 2.05, 35.53], [-7.75, 1.95, 35.12], [-0.56, 4.54, 34.75], [-4.2, 4.66, 34.65], [-7.83, 4.53, 34.62], [-2.73, 1.72, 33.69], [-6.37, 1.6, 33.65], [-10.0, 1.71, 33.55], [-2.81, 4.3, 33.18], [1.19, 4.2, 32.77], [-2.8, 6.28, 32.67], [1.2, 6.19, 32.29], [-4.98, 1.19, 32.19], [-0.97, 1.1, 31.78], [-4.83, 3.69, 31.42], [-8.5, 3.78, 31.24], [-1.04, 3.69, 31.4], [-6.97, 0.86, 30.27], [-10.61, 0.82, 30.31], [-3.19, 0.83, 30.19], [-7.09, 3.43, 29.76], [-3.17, 3.41, 29.52], [-7.05, 5.44, 29.37], [-3.11, 5.4, 28.99], [-9.17, 0.35, 28.95], [-5.17, 0.3, 28.43], [-8.47, 2.51, 27.54], [-1.44, 3.09, 28.48], [-5.22, 2.89, 27.89], [-10.77, 0.2, 26.91], [-1.84, 6.73, 26.82], [0.13, 2.78, 27.29], [0.15, 4.78, 26.75], [0.14, 6.65, 25.65], [-2.61, 2.07, 25.94]], "relaxed_positions_A": [[-4.75, 1.97, 6.89], [-2.31, 0.74, 7.09], [-0.16, 3.92, 7.41], [-3.27, 1.95, 7.87], [-0.4, 0.46, 8.11], [-3.79, 3.63, 8.49], [-1.37, 2.58, 8.66], [0.39, 5.72, 9.03], [-3.69, 1.09, 9.47], [-2.43, 5.64, 9.13], [-1.04, 6.47, 9.75], [-3.82, 4.63, 10.03], [-1.17, 2.73, 10.38], [0.28, 3.61, 10.84], [-0.85, 1.1, 10.95], [-2.58, 3.53, 11.03], [-0.87, 6.53, 11.49], [1.73, 5.67, 11.52], [-4.12, 1.79, 11.86], [0.77, 6.97, 12.37], [-2.04, 5.08, 12.87], [-2.34, 1.23, 13.19], [-5.27, 0.26, 13.26], [-3.53, 3.4, 13.7], [0.18, 5.79, 13.83], [-0.85, 3.24, 13.84], [0.55, 4.15, 14.36], [-2.29, 2.27, 14.68], [-5.13, 0.4, 15.0], [-3.73, 1.3, 15.52], [-2.58, 5.82, 15.53], [-1.04, 1.14, 15.66], [0.69, 4.28, 16.1], [-2.24, 3.32, 16.17], [-0.37, 6.53, 16.49], [-3.17, 4.64, 16.99], [-0.45, 2.76, 17.5], [1.42, 5.97, 17.81], [-1.51, 5.01, 17.88], [-1.95, 1.08, 18.33], [-3.76, 3.47, 18.45], [-4.79, 0.92, 18.47], [-3.39, 1.82, 18.99], [1.47, 7.02, 19.31], [-1.38, 5.17, 19.62], [0.02, 6.06, 20.15], [-1.08, 3.52, 20.11], [-2.83, 5.9, 20.29], [-3.25, 1.91, 20.72], [-0.62, 1.02, 20.76], [1.11, 4.19, 21.15], [-1.53, 2.31, 21.65], [-4.39, 0.54, 22.22], [-2.68, 3.55, 22.37], [-0.08, 2.87, 22.56], [-3.82, 5.82, 22.93], [-2.18, 1.0, 23.04], [-1.31, 5.81, 23.34], [0.29, 6.53, 23.86], [-2.43, 4.47, 23.8], [0.29, 2.83, 25.03], [-3.93, 3.95, 24.79], [-5.07, 1.31, 24.54], [-1.3, 3.74, 24.98], [-10.27, 1.97, 6.89], [-7.83, 0.74, 7.09], [-5.68, 3.92, 7.41], [-8.79, 1.95, 7.87], [-5.93, 0.46, 8.11], [-9.32, 3.63, 8.49], [-6.9, 2.58, 8.66], [-5.13, 5.72, 9.03], [-9.22, 1.09, 9.47], [-7.96, 5.64, 9.13], [-6.56, 6.47, 9.75], [-9.35, 4.63, 10.03], [-6.7, 2.73, 10.38], [-5.25, 3.61, 10.84], [-6.38, 1.1, 10.95], [-8.11, 3.53, 11.03], [-6.39, 6.53, 11.49], [-3.8, 5.67, 11.52], [-9.64, 1.79, 11.86], [-4.76, 6.97, 12.37], [-7.56, 5.08, 12.87], [-7.87, 1.23, 13.19], [-10.79, 0.26, 13.26], [-9.06, 3.4, 13.7], [-5.35, 5.79, 13.83], [-6.38, 3.24, 13.84], [-4.97, 4.15, 14.36], [-7.81, 2.27, 14.68], [-10.66, 0.4, 15.0], [-9.25, 1.3, 15.52], [-8.11, 5.82, 15.53], [-6.57, 1.14, 15.66], [-4.83, 4.28, 16.1], [-7.76, 3.32, 16.17], [-5.89, 6.53, 16.49], [-8.7, 4.64, 16.99], [-5.98, 2.76, 17.5], [-4.1, 5.97, 17.81], [-7.03, 5.01, 17.88], [-7.47, 1.08, 18.33], [-9.29, 3.47, 18.45], [-10.32, 0.92, 18.47], [-8.91, 1.82, 18.99], [-4.05, 7.02, 19.31], [-6.95, 5.17, 19.63], [-5.51, 6.03, 20.2], [-6.54, 3.5, 20.07], [-8.38, 5.86, 20.3], [-8.78, 1.96, 20.72], [-6.16, 1.0, 20.8], [-4.26, 4.12, 20.88], [-7.11, 2.37, 21.5], [-10.16, 0.74, 22.42], [-8.03, 3.7, 22.33], [-5.51, 2.92, 22.44], [1.71, 5.74, 23.13], [-7.73, 1.19, 22.97], [-6.82, 5.92, 23.54], [-5.29, 6.59, 23.16], [-8.1, 4.49, 23.88], [-5.34, 3.0, 24.19], [-9.33, 3.91, 25.03], [-10.49, 1.2, 24.57], [-6.78, 3.7, 24.95], [-4.2, 5.43, 46.72], [-6.08, 0.64, 45.78], [-5.95, 2.63, 45.37], [-5.85, 4.64, 44.92], [-4.64, 0.22, 44.4], [-8.28, 0.13, 44.48], [-0.9, 4.4, 43.45], [-4.43, 4.28, 43.48], [-8.04, 4.47, 43.4], [-1.02, 6.92, 42.99], [-7.91, 6.88, 42.58], [-3.09, 1.83, 42.53], [-10.09, 1.8, 42.14], [-3.03, 3.84, 42.04], [1.0, 3.79, 41.68], [-2.93, 6.37, 41.22], [-6.52, 6.49, 41.15], [0.86, 6.4, 41.22], [-5.06, 3.56, 40.2], [-8.69, 3.44, 40.16], [-1.28, 3.54, 40.07], [-5.14, 6.14, 39.7], [-1.13, 6.04, 39.29], [-7.3, 1.05, 39.18], [-3.3, 0.96, 38.81], [-7.31, 3.03, 38.7], [-3.3, 2.93, 38.3], [-7.16, 5.53, 37.93], [0.26, 5.64, 37.83], [-3.38, 5.51, 37.79], [-9.33, 2.7, 36.87], [-1.91, 2.58, 36.82], [-5.55, 2.69, 36.73], [1.64, 5.28, 36.36], [-5.4, 5.19, 35.95], [-0.52, 0.19, 35.85], [-5.4, 7.17, 35.47], [-0.53, 2.18, 35.37], [-7.57, 2.08, 34.96], [-0.38, 4.67, 34.59], [-4.01, 4.78, 34.5], [-7.65, 4.66, 34.46], [-2.55, 1.85, 33.53], [-6.19, 1.73, 33.49], [-9.82, 1.83, 33.4], [-2.63, 4.43, 33.03], [1.38, 4.33, 32.62], [-2.62, 6.4, 32.51], [1.38, 6.32, 32.14], [-4.8, 1.32, 32.03], [-0.79, 1.23, 31.63], [-4.65, 3.82, 31.26], [-8.31, 3.93, 31.11], [-0.84, 3.82, 31.22], [-6.86, 1.03, 30.2], [-10.46, 0.92, 30.14], [-3.01, 0.96, 30.08], [-6.88, 3.59, 29.64], [-2.83, 3.55, 29.32], [-6.86, 5.6, 29.27], [-2.8, 5.53, 28.83], [-9.01, 0.49, 28.77], [-5.04, 0.44, 28.44], [-8.4, 2.67, 27.45], [-1.21, 3.14, 28.15], [-5.02, 3.36, 27.78], [-10.57, -0.16, 26.69], [-3.12, 7.55, 26.44], [0.19, 2.59, 26.81], [-1.11, 5.44, 26.72], [0.32, 6.57, 25.57], [-2.66, 1.81, 25.84]], "largest_force_eV_per_A": 0.055}, "notes_on_the_results": {"warnings": ["KAgO's bare levels, and so the dipole, are those of its partly filled plane, and may be far from a real surface's. So may the line-up, where the crystals hardly bond.", "The joined cell has rearranged, moving an atom of Ag in KAgO by 1.7 Å, and another search could end elsewhere.", "The crystals have begun to react or mix, and the values include that. These atoms have lost at least half of their shortest bonds to their own crystal, and are bonded to the other: 2 Ag of KAgO (from O to O) and 2 O of KAgO (from Ag to Ge)."]}, "run_times": ["structure search with the learned potential PET-MAD and D3 (200 atoms): 673 s on 16 vCPUs (AMD EPYC).", "r²SCAN+rVV10 potentials and edges of a bulk crystal in our DFT code, 2 runs (12 to 16 atoms): 7 to 13 s each on 16 vCPUs (AMD EPYC).", "HSE06 band edges of a bulk crystal in our DFT code, 2 runs (12 to 16 atoms): 16 to 20 s each on 16 vCPUs (AMD EPYC).", "r²SCAN+rVV10 relaxation of a slab in our DFT code, 5 runs (72 to 200 atoms): 98 to 887 s each on 16 vCPUs (Intel Xeon).", "r²SCAN+rVV10 single point of a slab in our DFT code, 5 runs (72 to 200 atoms): 84 to 354 s each on 16 vCPUs (AMD EPYC, Intel Xeon)."]}